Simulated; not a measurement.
{"formula": "Hf2ZrRu3", "space_group": "P-3m1", "property": "orbital make-up of the electronic states", "method": {"name": "r²SCAN, with Löwdin's projections of the states", "program": "our DFT code", "known_error": "In our tests on 61 crystals, our DFT code and VASP agreed within 0.05 eV on a centre and 1 point on a share nine times in ten, but another choice of orbitals often changes a share by 10 to 60% of itself, and typically moves a centre by 0.1 eV, or by 0.3 for an early metal's d and 0.7 for a metal's p."}, "notes": ["Our DFT code projects the states on free atoms' orbitals, made orthogonal by Löwdin's method, and our own script averages over energy, so counts and shares are approximate.", "A shell's centre is the mean energy of the middle 80% of its filled states, over all its element's atoms, and its marks are the means around their 10% and 90% points. Its count includes its share of the bonds, so a formally empty shell has one too.", "Energies are from the Fermi level, and states are counted down to −12 eV, or −17 for Hf 5d and Zr 4d. A shell may have gaps between its marks, so its centre is a mean and needn't be a level. Weight in a distant band can pull a mark far out, and the centre too.", "Densities of states are of both spins, and are converged to about 5%, except beside narrow peaks and in dips. Those at the Fermi level are averaged over about 0.1 eV, so beside a steep edge they take in its tail.", "The rest of the states lies in shells that aren't named, such as most elements' outer s, or in no orbital, as between the atoms. Most metals' empty p shells aren't projected on, so their neighbours' counts and shares take in part of that weight.", "These states are calculated without spin–orbit coupling, which would split Hf 5d."], "values": {"filled_shells": {"Hf 5d": {"electrons_per_atom": 2.8, "centre_eV": -3.07, "lower_mark_eV": -4.7, "upper_mark_eV": -1.2}, "Zr 4d": {"electrons_per_atom": 2.9, "centre_eV": -3.06, "lower_mark_eV": -4.8, "upper_mark_eV": -1.2}, "Ru 4d": {"electrons_per_atom": 7.4, "centre_eV": -2.89, "lower_mark_eV": -4.4, "upper_mark_eV": -1.6}}, "states_at_the_fermi_level_per_eV_per_atom": 0.17, "mean_states_per_eV_per_atom_in_ranges_from_the_fermi_level": {"−1.5 to 0 eV": 0.41, "−0.3 to 0 eV": 0.21, "0 to 0.3 eV": 0.21, "0 to 1.5 eV": 0.83}, "shares_at_the_fermi_level_percent": {"Ru 4d": 36, "Hf 5d": 27, "Zr 4d": 17, "the rest": 20}, "states_at_the_fermi_level_per_eV_per_atom_of_its_element": {"Hf 5d": 0.14, "Zr 4d": 0.18, "Ru 4d": 0.12}}, "structure": {"cell": {"a": 4.58, "c": 11.223}, "sites": [["Hf", "1a", 0, 0, 0], ["Hf", "1b", 0, 0, 0.5], ["Hf", "2d", "1/3", "2/3", 0.1655], ["Zr", "2d", "1/3", "2/3", 0.6669], ["Ru", "2c", 0, 0, 0.2488], ["Ru", "2d", "1/3", "2/3", 0.4164], ["Ru", "2d", "1/3", "2/3", 0.9175]], "relaxed_in": "r²SCAN", "starting_structure": "a guess, made by putting other elements into another crystal's structure, and relaxing or resizing it with learned potentials"}, "ground_state": {"method": "r²SCAN", "program": "our DFT code", "energy_above_hull_meV_per_atom": 0, "magnetic_order": "none"}, "notes_on_the_results": {"notes": ["Within 1.5 eV of the Fermi level the density of states, per eV and atom and averaged over about 0.1 eV, is highest (1.28) at the lower end of that range. Within 1.5 eV of the Fermi level it is lowest (0.12) at +0.05 eV."]}, "run_times": {"this_property": ["Our DFT code, r²SCAN single point with density of states (12 atoms, 324 k-points, 1,734-point k-mesh for the density of states): 33 s on 16 vCPUs (AMD EPYC)."]}}